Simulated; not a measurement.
{"property": "migration barrier, by several methods", "host": "InGaAs2", "host_structure": "ordered zinc-blende", "defect": "interstitial N", "charge": 0, "unpaired_electrons": 1, "definition": "The highest point of the lowest path that was found on which the guest can travel without end in at least one direction, counted from the defect's lowest form (a form is a relaxed local minimum), at a fixed charge and spin. As for diffusion in equilibrium, the path needn't pass through that form, though a guest that starts there has to get out of it first. The guest may take a host atom's site while that atom stays beside it (within 3.3 Å for the lowest form, unless the path has a lower one, and about 4.7 Å on the way, or 0.3 Å more in the larger cell). It leaves out the energy to form the defect, and any trapping at others. That path is r²SCAN's, for travel within the (0 0 1) plane. A rough first look in r²SCAN tried the charges +3, +1, 0 and −1. This one was taken as the lowest of those over part of the gap. It needn't be the stable one at a given Fermi level.", "in_every_method": "The structures are r²SCAN's, in fixed supercells on the host's r²SCAN lattice, and the other methods' values are at those. A method shares the doubts of those that it builds on. There is no zero-point, thermal or spin–orbit term, and the two functionals have no added dispersion term. The number of unpaired electrons is held.", "check_against_measurements": "The measured barriers were of guests and vacancies, mostly in silicon, all under 2.1 eV, and none of a halogen. RPA+ and CCSD(T) came no nearer than r²SCAN. The search can miss a lower form or path, which no later method would mend, and a measured barrier can include trapping or be along a harder direction.", "methods": [{"method": "r²SCAN", "program": "dft", "how": "Plane-wave PAW DFT, on the host's r²SCAN lattice, with the supercell fixed and all atoms free. Forms were relaxed from many starts and joined by climbing-image elastic bands, in r²SCAN at 420 eV, in 64 sites with 2×2×2 k-points. The search then went on from its low forms and hops in 144 sites with one mean-value k-point. In all it took 110 relaxations and 53 bands in r²SCAN. r²SCAN's barrier is from single points on the deciding structures, at 520 eV with 2×2×2 k-points. Those runs were made earlier, and aren't among the times below.", "known_error": "It missed 20 measured barriers in covalent semiconductors by 0.11 eV on average (at worst 0.75 too low).", "doubts": ["Some of these results are doubtful; see the notes after them."], "barrier_eV": 0.8, "notes_on_the_results": {"doubts": ["In r²SCAN, at the highest saddle, a mostly filled level lies 0.45 eV above the host's conduction edge, so with that method's gap the defect may not hold this charge there."]}}, {"method": "HSE06", "program": "dft", "how": "r²SCAN's value, plus the change from r²SCAN to HSE06 in self-consistent single points, in 64 sites at 520 eV with 2×2×2 k-points.", "known_error": "It missed 20 measured barriers in covalent semiconductors by 0.14 eV on average (at worst 0.76 too low).", "barrier_eV": 0.8}, {"method": "RPA+ on r²SCAN's orbitals", "program": "dft", "how": "r²SCAN's value, plus the change from r²SCAN to exact exchange with random-phase correlation and a local short-range correction, evaluated once on r²SCAN's orbitals. That is for the whole cell of 64 sites at 500 eV, without the cores' correlation, at the one k-point (½, ½, 0).", "known_error": "It missed 19 measured barriers in covalent semiconductors by 0.11 eV on average (at worst 0.78 too low). Another k-point moved its change by up to 0.24 eV in a test with a small gap, and by 0.03 or less in four others.", "doubts": ["Some of these results are doubtful; see the notes after them."], "barrier_eV": 0.78, "each_run_with_its_scf": ["49.3 minutes on 32 vCPUs, with 36 GiB", "52.0 minutes on 32 vCPUs, with 36 GiB"], "notes_on_the_results": {"doubts": ["The program warned of lost_moment, as given below."]}}, {"method": "RPA+ on HSE06's orbitals", "program": "dft", "how": "HSE06's value, plus the change from HSE06 to exact exchange with random-phase correlation and a local short-range correction, evaluated once on HSE06's orbitals. That is for the whole cell of 64 sites at 500 eV, without the cores' correlation, at the one k-point (½, ½, 0).", "known_error": "It missed 20 measured barriers in covalent semiconductors by 0.11 eV on average (at worst 0.77 too low). Other k-points moved its change by up to 0.05 eV in five hops in Si and Ge.", "doubts": ["Some of these results are doubtful; see the notes after them."], "barrier_eV": 0.78, "each_run_with_its_scf": ["93.4 minutes on 60 vCPUs, with 65 GiB", "73.3 minutes on 60 vCPUs, with 65 GiB"], "notes_on_the_results": {"doubts": ["The program warned of gap_may_close and lost_moment, as given below."]}}, {"method": "CCSD(T) embedded in RPA+", "program": "dft", "how": "The value in RPA+ on HSE06's orbitals, plus the change when coupled cluster with singles, doubles and perturbative triples replaces it for 51 electrons on and around 1 N, 2 As and 1 Ga, in the same cell and at the same k-point. It keeps about 8 to 11 virtual natural orbitals for each occupied one, with an MP2 correction for more. The rest of the crystal stays in RPA+.", "known_error": "It missed 20 measured barriers in covalent semiconductors by 0.11 eV on average (at worst 0.73 too low). A larger region or more virtual orbitals moved it by up to 0.03 eV in five simple closed-shell hops.", "doubts": ["Some of these results are doubtful; see the notes after them."], "barrier_eV": 0.69, "each_run_with_its_scf_and_rpa": ["157.6 minutes on 60 vCPUs, with 69 GiB", "186.3 minutes on 60 vCPUs, with 70 GiB"], "notes_on_the_results": {"doubts": ["The region's orbitals weren't clearly set apart from the rest in both structures, so the two regions may not be alike.", "The program warned of embedding_orbital_count_uncertain, gap_may_close and lost_moment, as given below."]}}], "warnings_in_those_runs": {"lost_moment": "An atom or the cell lost its initial magnetic moment.", "gap_may_close": "In an SCF for embedding: The band gap may be spurious or overestimated because this calculation uses exact exchange with too few k-points.", "correlation_precision": "With these settings, the correlated method runs partly below double precision.", "embedding_orbital_count_uncertain": "The ccsd_t region doesn't have a well-defined number of occupied orbitals, so its energy can jump between runs."}, "structures": {"about": "r²SCAN's places in the smaller cell, in Å, of the atoms near the change, at the minimum and then at the saddle, where like atoms are paired by nearness. The saddle needn't lie beside the minimum, so the arrows needn't show a single hop, and an atom's periodic image may be nearer to the guest than the place that is shown. A star marks CCSD(T)'s region.", "unit_cell_ang": [[4.153, 0.0, 0.0], [0.0, 4.153, 0.0], [0.0, 0.0, 5.924]], "supercell_ang": [[0.0, 0.0, 11.847], [8.305, 8.305, 5.924], [-8.305, 8.305, -5.924]], "atoms": ["N* 0.00 0.00 0.00 → -0.15 1.00 1.19", "As* 1.77 -0.01 -0.24 → 1.36 0.19 0.18", "Ga* -1.07 -0.01 1.53 → -1.30 -0.42 1.41", "As* -0.83 2.07 2.85 → -0.58 2.15 2.71", "In 1.37 2.17 -1.67 → 1.34 2.11 -1.57", "In 1.36 -2.19 -1.67 → 1.26 -1.98 -1.41", "As -3.10 -0.01 0.15 → -3.18 -0.12 -0.02"]}, "run_times": ["r²SCAN single point, in the DFT code, 2 runs (65 atoms): 102 to 105 s each on 16 vCPUs (AMD EPYC).", "HSE06 single point, in the DFT code, 2 runs (65 atoms): 526 to 566 s each on 16 vCPUs (AMD EPYC).", "RPA+ single point on r²SCAN's orbitals, in the DFT code, 2 runs (65 atoms): 2,958 to 3,120 s each on 32 vCPUs (AMD EPYC).", "RPA+ single point on HSE06's orbitals, in the DFT code, 2 runs (65 atoms): 4,402 to 5,605 s each on 60 vCPUs (Intel Xeon).", "CCSD(T) within RPA+ single point on HSE06's orbitals, in the DFT code, 2 runs (65 atoms): 9,454 to 11,180 s each on 60 vCPUs (Intel Xeon)."]}